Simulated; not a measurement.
{"formula": "Ag3PS3", "space_group": "C2/c", "property": "effective masses", "method": {"name": "r²SCAN without spin–orbit coupling or phonons, as the bare bands' conductivity masses, averaged over each edge's carriers at 300 K", "program": "The DFT code and BoltzTraP2 26.3.1", "known_error": "In our tests against HSE06 with spin–orbit coupling, r²SCAN's mean masses were 8% off for the electrons of 12 semiconductors and 13% off for the holes of nine, which were mostly too light."}, "notes": ["A carrier's mass is the harmonic mean over directions.", "The distance to the next band is the least at one k-point, among the states within 0.1 eV of the edge.", "Coordinates of k are in the reciprocal axes of the conventional cell.", "The remaining notes are on the crystal's structure and ground state.", "r²SCAN puts Cu's and Ag's filled d levels too high, so such a compound's gap is typically 0.6 to 1.1 eV too narrow, and can close."], "caution": "The crystal's structure or ground state is in some doubt; see the notes after the results.", "values": {"electron_mass_mₑ": 0.83, "electron_masses_by_direction_mₑ": {"at 15° from a": 0.5, "at 15° from the normal to the ab plane": 0.85, "along b": 2.2}, "electron_density_of_states_mass_mₑ": 1.1, "effective_density_of_conduction_states_at_300_K_per_cm3": 2.8e+19, "conduction_bottom_at": "Γ", "distance_to_the_next_conduction_band_eV": 0.16, "hole_mass_mₑ": 1.3, "hole_masses_by_direction_mₑ": {"along b": 0.89, "along a": 1.3, "normal to the ab plane": 2.4}, "hole_density_of_states_mass_mₑ": 1.9, "effective_density_of_valence_states_at_300_K_per_cm3": 6.6e+19, "valence_top_at": "zone-boundary point k = (0.5, 0.5, −0.5)", "distance_to_the_next_valence_band_eV": 0.08}, "structure": {"cell": {"a": 12.092, "b": 6.002, "c": 17.378, "beta": 109.82}, "sites": [["Ag", "8f", 0.0379, 0.0801, 0.4336], ["Ag", "8f", 0.1181, 0.4177, 0.9329], ["Ag", "8f", 0.1685, -0.004, 0.2124], ["P", "8f", 0.1765, 0.4951, 0.5791], ["S", "8f", 0.0815, 0.418, 0.1556], ["S", "8f", 0.1522, 0.0898, 0.8478], ["S", "8f", 0.1806, 0.14, 0.5807]], "relaxed_in": "r²SCAN", "starting_structure": "a guess, made by putting other elements into another crystal's structure, and relaxing or resizing it with learned potentials"}, "ground_state": {"method": "r²SCAN", "program": "dft", "energy_above_hull_meV_per_atom": 31, "magnetic_order": "none"}, "notes_on_the_results": {"notes": ["The remaining notes are on the crystal's structure and ground state.", "Learned potentials relaxed some other structures of this formula and put them higher, and DFT didn't calculate them, so one may still be lower."]}, "run_times": {"this_property": ["r²SCAN single point with band energies, 6 runs (28 atoms, 15 k-points): from 17 s (bands at 39 k-points) to 80 s (bands at 320 k-points) on 16 vCPUs, summing to 5.3 min.", "BoltzTraP2, band interpolation and Boltzmann transport (28 atoms, 8 bands, 541 irreducible k-points): 19 s on 4 vCPUs (Intel Xeon).", "Together these used 86 vCPU-minutes."]}}